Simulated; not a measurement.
{"material": "P6₃/mmc GaS(0001) on C2/c LuNbO₄(22-1)", "family": "junctions of semiconductors and insulators", "design": {"substrate": "LuNbO4", "film": "GaS", "fit": 1}, "method": "One abrupt interface between two stoichiometric slabs in vacuum, at 0 K, with the film strained to the substrate. Indices are on the axes of each space group's standard setting. Each crystal was relaxed beforehand in r²SCAN+rVV10 in VASP. The learned potential PET-MAD ranked its faces and endings, and with D3 chose the arrangement, and but for magnetic metals and some other magnets set the film's thinning and inner displacements and each slab's far face, which DFT holds as they are. r²SCAN+rVV10 in our DFT code (PAW, 480 eV, dipole correction) relaxed up to 6 Å on each side of the interface, and the same atoms of each slab alone, for up to three pairs of endings. The values are those of the pair with the highest work of separation less the cost of its two cuts, which is the potential's less what the bare slabs gain in DFT. Band edges are those of the unstrained bulk crystals in HSE06, plus any spin–orbit shift from r²SCAN in VASP, lined up by the atoms' potentials in each slab's middle, and followed to the interface along any field there.", "check_against_measurements": {"summary": "The valence offsets were compared with published measurements on 103 pairs, whatever face was measured, and the conduction offsets on 40, many of them derived from measured gaps. They were 0.91 and 0.93 eV off (root mean square). Half of the valence offsets were within 0.38 eV, but 19 missed by over 1 eV, and the worst by 3.9 eV. Sorted afterwards, those with a face that is said to be made neutral by a partly filled plane, or with a warning of a field, did no better than predicting no change, and those with a gap of over 6 eV were about 1.2 eV off. The work and the dipole are unchecked. About a fifth of the library was added after this comparison: most of its magnets, ordered alloys and semimetals, every crystal of over 24 atoms, and those with Pr, Nd or a noble gas.", "properties": {"valence offset": {"bar": "missed, with a mean error in a change of 0.92 eV, against a bar of 0.35 and 1.76 for predicting no change", "least_change_taken_as_resolved": "0.95 eV"}, "conduction offset": {"bar": "missed, with a mean error in a change of 0.70 eV, against a bar of 0.35 and 1.42 for predicting no change", "least_change_taken_as_resolved": "0.95 eV"}}}, "known_limit": "Where our DFT code holds a lanthanide's 4f shell in the core, it uses pslibrary's PAW files with an added f projector. That projector was set by agreement with VASP, so a repeat in VASP isn't wholly independent.", "warnings": ["The 4f electrons of Lu are held in the core, as for a trivalent atom, by pslibrary's PAW files with an added f projector that was set by agreement with VASP.", "Nothing tests how far the two crystals would react in time, or whether this interface could be grown. Other faces, endings or oxygen contents can give very different values."], "substrate": {"formula": "LuNbO4", "space_group": "C2/c", "lattice_lengths_A": [6.954, 10.71, 5.019], "face": "(22-1)", "cells_in_the_ending": 1, "outer_planes_before_relaxing": "O, O₃ at 1.1 Å, Lu₂Nb₂ at 1.7 Å, O₃ at 2.3 Å", "on_the_relaxed_bare_face": "each element's outermost atom lies at a depth of 0.0 Å for O, 1.7 Å for Nb and 1.9 Å for Lu", "hse06_gap_eV": 5.2, "r2scan_rvv10_gap_without_spin_orbit_coupling_eV": 4.1, "spin_orbit_coupling_included": true, "bare_ionisation_energy_eV": 8.29, "bare_electron_affinity_eV": 3.09}, "film": {"formula": "GaS", "space_group": "P6_3/mmc", "lattice_lengths_A": [3.578, 3.578, 15.471], "face": "(0001)", "cells_in_the_ending": 1, "outer_planes_before_relaxing": "S, Ga at 1.1 Å", "on_the_relaxed_bare_face": "each element's outermost atom lies at a depth of 0.0 Å for S and 1.0 Å for Ga", "note": "The lattice lengths are the unstrained crystal's, and the bare levels the strained film's.", "hse06_gap_eV": 2.28, "r2scan_rvv10_gap_without_spin_orbit_coupling_eV": 1.82, "spin_orbit_coupling_included": true, "bare_ionisation_energy_eV": 6.1, "bare_electron_affinity_eV": 3.83}, "fit": "4 cells of GaS(0001) on 1 of LuNbO₄(22-1), with [1-100] along [1-10], in 47.5 Å² and 132 atoms; the film is strained by +4.4% and +2.5% in the plane and −1.9% along its normal", "values": {"valence_offset_eV": 2.49, "conduction_offset_eV": -0.43, "work_of_separation_J_per_m2": 0.29, "shortest_distance_across_A": 2.35, "interface_dipole_eV": 0.3, "alignment": "straddling (type I), with the lower conduction edge in GaS and the higher valence edge in GaS"}, "standard_errors": {}, "definitions": {"valence_offset_eV": "The film's valence edge less the substrate's.", "conduction_offset_eV": "The film's conduction edge less the substrate's.", "work_of_separation_J_per_m2": "The energy to part the interface into two relaxed slabs, with the film still strained.", "shortest_distance_across_A": "The shortest distance between an atom of the substrate and one of the film.", "interface_dipole_eV": "How far joining raises the film's levels against the substrate's, from where a common vacuum level puts them."}, "search": ["the learned potential PET-MAD, with D3's dispersion, relaxed 32 placings, and has a work of separation of 0.30 J/m² for this one", "LuNbO₄ ends, before relaxing and in one cell of its face, in O, O₃ at 1.1 Å, Lu₂Nb₂ at 1.7 Å, O₃ at 2.3 Å", "GaS ends, before relaxing and in one cell of its face, in S, Ga at 1.1 Å"], "other_endings": [], "bonding": "shortest distance across 2.35 Å (Ga–O, the film's atom first); contacts within 1.17 times their covalent radii and 0.7 Å of both atoms' shortest: none", "structure": {"cell_A": [[6.385, 0.0, 0.0], [-0.114, 7.436, 0.0], [0.0, 0.0, 56.0]], "symbols": "O O O O Nb Lu Lu Nb O O O O O O O O Nb Lu Lu Nb O O O O O O O O Nb Lu Lu Nb O O O O O O O O Nb Lu Lu Nb O O O O O O O O Nb Lu Lu Nb O O O O O O O O Nb Lu Lu Nb O O O O O O O O Nb Lu Lu Nb O O O O S Ga Ga S S Ga Ga S S Ga Ga S S Ga Ga S S Ga Ga S S Ga Ga S S Ga Ga S S Ga Ga S S Ga Ga S S Ga Ga S S Ga Ga S S Ga Ga S", "substrate_atoms": 84, "positions_from_the_learned_potential_A": [[4.04, 3.95, 6.9], [2.68, 6.44, 7.96], [0.33, 4.42, 8.0], [0.21, 0.34, 8.13], [0.98, 6.11, 8.58], [4.4, 0.35, 8.8], [0.99, 2.43, 8.82], [4.39, 4.17, 8.58], [5.17, 2.45, 9.1], [5.03, 5.9, 9.35], [2.69, 3.79, 9.37], [2.45, 0.92, 9.79], [1.12, 5.86, 10.43], [0.73, 2.74, 10.9], [4.83, 0.65, 10.95], [4.63, 4.1, 11.29], [5.39, 2.41, 11.55], [2.36, 4.28, 11.56], [5.58, 6.09, 11.63], [2.54, 0.53, 11.64], [3.24, 6.29, 12.05], [3.16, 2.24, 12.24], [0.83, 0.28, 12.31], [0.47, 4.61, 12.79], [5.58, 2.14, 13.37], [5.22, 6.49, 13.82], [2.9, 4.46, 13.88], [2.81, 0.47, 14.11], [3.5, 6.19, 14.45], [0.5, 0.62, 14.52], [3.72, 2.48, 14.56], [0.6, 4.34, 14.63], [1.41, 2.63, 14.97], [1.2, 6.07, 15.2], [5.27, 4.04, 15.25], [5.02, 0.96, 15.71], [3.63, 5.92, 16.28], [3.38, 2.84, 16.74], [1.06, 0.81, 16.79], [0.86, 4.25, 17.02], [1.66, 2.54, 17.37], [4.93, 4.41, 17.43], [1.77, 6.27, 17.47], [5.15, 0.69, 17.54], [5.84, 6.42, 17.88], [5.75, 2.42, 18.11], [3.43, 0.39, 18.17], [3.07, 4.75, 18.62], [1.8, 2.27, 19.2], [1.43, 6.63, 19.65], [5.49, 4.6, 19.71], [5.41, 0.61, 19.94], [6.1, 6.33, 20.28], [3.09, 0.76, 20.35], [6.32, 2.62, 20.39], [3.2, 4.48, 20.46], [4.0, 2.77, 20.8], [3.8, 6.21, 21.03], [1.48, 4.18, 21.08], [1.23, 1.1, 21.54], [6.21, 6.06, 22.12], [5.98, 2.93, 22.61], [3.64, 0.99, 22.68], [3.44, 4.38, 22.86], [4.26, 2.71, 23.27], [1.11, 4.56, 23.25], [4.34, 6.41, 23.34], [1.41, 0.84, 23.36], [2.06, 6.57, 23.7], [1.97, 2.57, 23.97], [6.08, 0.49, 24.04], [5.55, 4.79, 24.43], [4.34, 2.3, 25.12], [4.0, 6.88, 25.57], [1.68, 4.74, 25.49], [1.66, 0.78, 25.87], [2.27, 6.45, 26.21], [5.82, 0.82, 26.14], [2.41, 2.87, 26.16], [5.7, 4.55, 26.28], [0.19, 2.89, 26.67], [0.02, 6.24, 26.79], [4.0, 4.28, 26.89], [2.54, 6.44, 27.96], [1.46, 0.63, 49.1], [2.43, 6.22, 48.07], [2.43, 6.22, 45.62], [1.46, 0.63, 44.6], [2.44, 6.23, 41.49], [1.46, 0.64, 40.47], [1.46, 0.64, 38.03], [2.44, 6.23, 37.0], [1.46, 0.64, 33.9], [2.43, 6.23, 32.66], [2.45, 6.27, 30.02], [1.33, 0.83, 29.46], [1.4, 4.35, 49.1], [2.49, 2.5, 48.07], [2.49, 2.5, 45.62], [1.4, 4.35, 44.6], [2.49, 2.51, 41.49], [1.41, 4.36, 40.47], [1.41, 4.36, 38.03], [2.49, 2.51, 37.0], [1.4, 4.36, 33.9], [2.47, 2.51, 32.95], [2.47, 2.53, 30.54], [1.37, 4.25, 29.42], [4.57, 6.21, 49.1], [5.66, 4.36, 48.07], [5.65, 4.36, 45.62], [4.57, 6.21, 44.6], [5.66, 4.37, 41.49], [4.57, 6.22, 40.47], [4.57, 6.22, 38.03], [5.66, 4.37, 37.0], [4.56, 6.21, 33.9], [5.67, 4.35, 32.92], [5.68, 4.3, 30.5], [4.77, 6.2, 29.53], [4.62, 2.49, 49.1], [5.71, 0.64, 48.07], [5.71, 0.64, 45.62], [4.62, 2.49, 44.6], [5.72, 0.65, 41.49], [4.63, 2.5, 40.47], [4.63, 2.5, 38.03], [5.72, 0.65, 37.0], [4.62, 2.5, 33.9], [5.72, 0.64, 32.96], [5.7, 0.67, 30.57], [4.57, 2.44, 29.45]], "relaxed_positions_A": [[4.04, 3.95, 6.9], [2.68, 6.44, 7.96], [0.33, 4.42, 8.0], [0.21, 0.34, 8.13], [0.98, 6.11, 8.58], [4.4, 0.35, 8.8], [0.99, 2.43, 8.82], [4.39, 4.17, 8.58], [5.17, 2.45, 9.1], [5.03, 5.9, 9.35], [2.69, 3.79, 9.37], [2.45, 0.92, 9.79], [1.12, 5.86, 10.43], [0.73, 2.74, 10.9], [4.83, 0.65, 10.95], [4.63, 4.1, 11.29], [5.39, 2.41, 11.55], [2.36, 4.28, 11.56], [5.58, 6.09, 11.63], [2.54, 0.53, 11.64], [3.24, 6.29, 12.05], [3.16, 2.24, 12.24], [0.83, 0.28, 12.31], [0.47, 4.61, 12.79], [5.58, 2.14, 13.37], [5.22, 6.49, 13.82], [2.9, 4.46, 13.88], [2.81, 0.47, 14.11], [3.5, 6.19, 14.45], [0.5, 0.62, 14.52], [3.72, 2.48, 14.56], [0.6, 4.34, 14.63], [1.41, 2.63, 14.97], [1.2, 6.07, 15.2], [5.27, 4.04, 15.25], [5.02, 0.96, 15.71], [3.63, 5.92, 16.28], [3.38, 2.84, 16.74], [1.06, 0.81, 16.79], [0.86, 4.25, 17.02], [1.66, 2.54, 17.37], [4.93, 4.41, 17.43], [1.77, 6.27, 17.47], [5.15, 0.69, 17.54], [5.84, 6.42, 17.88], [5.75, 2.42, 18.11], [3.43, 0.39, 18.17], [3.07, 4.75, 18.62], [1.8, 2.27, 19.2], [1.43, 6.63, 19.65], [5.49, 4.6, 19.71], [5.41, 0.61, 19.94], [6.1, 6.33, 20.28], [3.09, 0.76, 20.35], [6.32, 2.62, 20.39], [3.2, 4.48, 20.46], [4.0, 2.77, 20.8], [3.8, 6.21, 21.03], [1.48, 4.18, 21.08], [1.23, 1.1, 21.54], [6.21, 6.05, 22.11], [5.99, 2.94, 22.58], [3.66, 0.98, 22.65], [3.44, 4.38, 22.85], [4.28, 2.7, 23.25], [1.12, 4.56, 23.25], [4.34, 6.4, 23.32], [1.41, 0.82, 23.35], [2.07, 6.55, 23.64], [1.97, 2.57, 23.94], [6.07, 0.49, 24.0], [5.56, 4.78, 24.39], [4.34, 2.3, 25.1], [4.0, 6.89, 25.51], [1.67, 4.72, 25.45], [1.64, 0.78, 25.8], [2.28, 6.44, 26.19], [5.82, 0.8, 26.08], [2.39, 2.86, 26.1], [5.69, 4.54, 26.24], [0.19, 2.88, 26.64], [0.0, 6.24, 26.75], [3.99, 4.26, 26.85], [2.55, 6.47, 27.9], [1.46, 0.65, 49.19], [2.43, 6.24, 48.16], [2.43, 6.24, 45.71], [1.46, 0.65, 44.69], [2.43, 6.24, 41.58], [1.46, 0.66, 40.56], [1.46, 0.66, 38.12], [2.43, 6.25, 37.1], [1.45, 0.66, 33.99], [2.43, 6.25, 32.82], [2.44, 6.28, 30.25], [1.37, 0.81, 29.56], [1.4, 4.37, 49.19], [2.49, 2.52, 48.16], [2.49, 2.52, 45.71], [1.4, 4.37, 44.69], [2.49, 2.53, 41.58], [1.4, 4.38, 40.56], [1.4, 4.38, 38.12], [2.49, 2.53, 37.1], [1.4, 4.38, 33.99], [2.48, 2.53, 33.03], [2.47, 2.55, 30.62], [1.38, 4.3, 29.5], [4.56, 6.23, 49.19], [5.65, 4.38, 48.16], [5.65, 4.38, 45.71], [4.56, 6.23, 44.69], [5.65, 4.39, 41.58], [4.57, 6.24, 40.56], [4.57, 6.24, 38.12], [5.65, 4.39, 37.1], [4.56, 6.23, 33.99], [5.66, 4.37, 33.01], [5.67, 4.34, 30.58], [4.72, 6.23, 29.6], [4.62, 2.51, 49.19], [5.71, 0.66, 48.16], [5.71, 0.66, 45.71], [4.62, 2.51, 44.69], [5.71, 0.67, 41.58], [4.62, 2.52, 40.56], [4.62, 2.52, 38.12], [5.71, 0.67, 37.1], [4.62, 2.52, 33.99], [5.71, 0.67, 33.04], [5.7, 0.69, 30.64], [4.58, 2.47, 29.54]], "largest_force_eV_per_A": 0.053}, "run_times": ["structure search with the learned potential PET-MAD and D3 (132 atoms): 309 s on 16 vCPUs (AMD EPYC).", "r²SCAN+rVV10 potentials and edges of a bulk crystal in our DFT code (12 atoms): 8 s on 16 vCPUs (AMD EPYC).", "HSE06 band edges of a bulk crystal in our DFT code (12 atoms): 42 s on 16 vCPUs (AMD EPYC).", "r²SCAN+rVV10 potentials and edges of a bulk crystal in our DFT code (8 atoms): 5 s on 16 vCPUs (AMD EPYC).", "HSE06 band edges of a bulk crystal in our DFT code (8 atoms): 5 s on 16 vCPUs (AMD EPYC).", "r²SCAN+rVV10 relaxation of a slab in our DFT code, 2 runs (84 to 132 atoms): 184 to 2,730 s each on 16 vCPUs (AMD EPYC).", "r²SCAN+rVV10 single point of a slab in our DFT code, 2 runs (84 to 132 atoms): 131 to 774 s each on 16 vCPUs (AMD EPYC, Intel Xeon).", "r²SCAN+rVV10 relaxation of a slab in our DFT code (48 atoms): 51 s on 16 vCPUs (Intel Xeon).", "r²SCAN+rVV10 single point of a slab in our DFT code (48 atoms): 25 s on 16 vCPUs (AMD EPYC)."]}